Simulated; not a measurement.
{"series": "Adsorption of the compounds MF4 on hydroxylated monoclinic HfO₂(-111), with 2.3 terminal OH and 2.3 bridging OH per nm²", "what_changes": "the central atom M", "about": "These values are gathered from the members' own records, and the series may have further members that aren't given here. A pair of members is compared in the methods that have both. The methods disagree on it if two put it in opposite orders, each by more than any stated margin, and it's otherwise too close to tell if one is within that margin. Signs are counted likewise. A percentage is null where the mean size is within the margin. Agreement between methods doesn't show that they're right.", "quantities": [{"quantity": "adsorption energy, in eV", "methods_and_checks": ["Plane-wave PAW DFT, with one adsorbate in a periodic slab's cell. A learned potential proposed the poses, r²SCAN+rVV10 relaxed the best, and the other functionals took its lowest structure, which they relaxed again on metals and left as it was elsewhere, so another form may be lower in them. Each value is for the lowest structure found in which the adsorbate stays whole, counted from the clean slab and the free adsorbate, and is negative for binding. A member that reacted in every start, or in effect in its lowest structure, is missing. Reactions weren't searched for and no barrier was calculated, so a member with no remark on a lower product may be only metastable too. Members can also differ in their cell, as each one's coverage shows, and unlike surfaces in their slab's thickness and in how fully they're ended."], "members": [{"member": "CF4", "note": "0.8 per nm²; F bonded to the surface's Hf at 2.60 Å; its class is unchecked against measurements", "r²SCAN+rVV10": -0.42, "rev-vdW-DF2": -0.24, "RPBE-D3": -0.12, "HSE06-D3": -0.27, "ωB97M-V": -0.4}, {"member": "SiF4", "note": "0.8 per nm²; F bonded to the surface's Hf at 2.16 Å, hydrogen-bonded; its class is unchecked against measurements", "r²SCAN+rVV10": -2.29, "rev-vdW-DF2": -1.75, "RPBE-D3": -1.26, "HSE06-D3": -2.19, "ωB97M-V": -2.27}, {"member": "SF4", "note": "0.8 per nm²; F bonded to the surface's Hf at 2.09 Å, with 1 S–F bond much stretched; the search also met a lower product of a reaction, at -1.66 eV in r²SCAN+rVV10; its class is unchecked against measurements; its own record has a doubt", "r²SCAN+rVV10": -1.27, "rev-vdW-DF2": -1.06, "RPBE-D3": -0.88, "HSE06-D3": -1.09, "ωB97M-V": -1.16}, {"member": "TiF4", "note": "0.8 per nm²; Ti bonded to the surface's O at 2.00 Å, hydrogen-bonded; its class is unchecked against measurements; its own record has a doubt", "r²SCAN+rVV10": -3.02, "rev-vdW-DF2": -2.35, "RPBE-D3": -1.84, "HSE06-D3": -2.92, "ωB97M-V": -2.96}, {"member": "HfF4", "note": "0.8 per nm²; Hf bonded to the surface's O at 2.17 Å; its class is unchecked against measurements", "r²SCAN+rVV10": -3.6, "rev-vdW-DF2": -2.94, "RPBE-D3": -2.44, "HSE06-D3": -3.56, "ωB97M-V": -3.6}], "agreement": {"margin": 0.05, "all methods": {"on_each_member's_sign": {"agree": 5, "disagree": 0}, "on_each_pair's_order": {"agree": 10, "disagree": 0}}, "rev-vdW-DF2 against r²SCAN+rVV10": {"on_each_member's_sign": {"agree": 5, "disagree": 0}, "on_each_pair's_order": {"agree": 10, "disagree": 0}, "mean_difference": 0.452, "mean_absolute_difference_as_percent_of_the_mean_size": 21.3, "mean_absolute_difference_in_changes_between_members_as_percent_of_their_mean_size": 17.6}, "RPBE-D3 against r²SCAN+rVV10": {"on_each_member's_sign": {"agree": 5, "disagree": 0}, "on_each_pair's_order": {"agree": 10, "disagree": 0}, "mean_difference": 0.812, "mean_absolute_difference_as_percent_of_the_mean_size": 38.3, "mean_absolute_difference_in_changes_between_members_as_percent_of_their_mean_size": 31.2}, "HSE06-D3 against r²SCAN+rVV10": {"on_each_member's_sign": {"agree": 5, "disagree": 0}, "on_each_pair's_order": {"agree": 10, "disagree": 0}, "mean_difference": 0.114, "mean_absolute_difference_as_percent_of_the_mean_size": 5.4, "mean_absolute_difference_in_changes_between_members_as_percent_of_their_mean_size": 4.1}, "ωB97M-V against r²SCAN+rVV10": {"on_each_member's_sign": {"agree": 5, "disagree": 0}, "on_each_pair's_order": {"agree": 10, "disagree": 0}, "mean_difference": 0.042, "mean_absolute_difference_as_percent_of_the_mean_size": 2.0, "mean_absolute_difference_in_changes_between_members_as_percent_of_their_mean_size": 3.2}}}]}